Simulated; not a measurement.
{"material": "Imma BaAg₂(011) on F-43m CdS(110)", "family": "metals on semiconductors and insulators", "design": {"substrate": "CdS F-43m", "film": "BaAg2", "fit": 1}, "method": "One abrupt interface between two stoichiometric slabs in vacuum, at 0 K, with the film strained to the substrate. Indices are on the axes of each space group's standard setting. Each crystal was relaxed beforehand in r²SCAN+rVV10 in VASP. The learned potential PET-MAD ranked its faces and endings, and with D3 chose the arrangement, and but for magnetic metals and some other magnets set the film's thinning and inner displacements and each slab's far face, which DFT holds as they are. r²SCAN+rVV10 in our DFT code (PAW, 480 eV, dipole correction) relaxed up to 6 Å on each side of the interface, and the same atoms of each slab alone, for up to three pairs of endings. The values are those of the pair with the highest work of separation less the cost of its two cuts, which is the potential's less what the bare slabs gain in DFT. Band edges are those of the unstrained bulk crystals in HSE06, plus any spin–orbit shift from r²SCAN in VASP, lined up by the atoms' potentials in each slab's middle, and followed to the interface along any field there.", "check_against_measurements": {"summary": "The barriers were compared with published measurements on 249 pairs, whatever face was measured and with a pair's two barriers related by its measured gap, and were 0.45 eV off for electrons and 0.53 for holes (root mean square), with the largest misses on wide gaps. Their differences between two substrates under one metal beat predicting none, though for electrons only narrowly without the gaps of over 5 eV, but those between two metals on one substrate didn't: they were 0.44 eV off against 0.38, though 70% of those measured at 0.2 eV or more had the right sign. The works were compared with those of 62 pairs, mostly from liquid drops on ceramics or glass and then raised by 28% (the median by which the solid metals' calculated surface energies exceed their liquids' measured surface tensions), and were 0.76 J/m² too high on average, most of all on nitrides, SiC and diamond, and their differences were worse than predicting none (1.04 against 0.54 J/m²). The dipole is unchecked. Where two metals' barriers were calculated to differ by 0.65 eV or more, the measured difference was typically a third of that, so a ranking of metals is the calculation's, and may not hold in real contacts. The 25 electron barriers that were calculated at 0.6 eV or less, with 1.5 eV or more for holes, were 0.5 eV too low on average. About a fifth of the library was added after this comparison: most of its magnets, ordered alloys and semimetals, every crystal of over 24 atoms, and those with Pr, Nd or a noble gas. Eleven electron barriers with those metals, seven of them Cr's, were then 0.77 eV off, or 0.43 without Cr on BN, which was 2.2 eV too low. Three more were stopped unfinished.", "properties": {"electron barrier": {"bar": "missed, with an error in a change of substrate of 0.63 eV, against a bar of 0.40 and 1.31 for predicting no change", "least_change_taken_as_resolved": "0.65 eV"}, "hole barrier": {"bar": "missed, with an error in a change of substrate of 0.80 eV, against a bar of 0.40 and 1.71 for predicting no change", "least_change_taken_as_resolved": "0.8 eV"}}, "failed": {"a barrier's change between two metals on one substrate": "an error of 0.44 eV, against a bar of 0.40 and 0.38 for predicting no change", "work of separation": "an error in a change of 1.04 J/m², against a bar of 0.45 and 0.54 for predicting no change"}}, "known_limit": "Against measurements of liquid metals on crystals with a gap, this method's works of separation did worse than predicting no change. They are those of ideal, clean faces, and can be many times the measured ones, above all on diamond, SiC and nitrides. Our DFT code often warns that a k-mesh, which is shifted off Γ, lacks the crystal's symmetry. For 107 bulk crystals with that warning, the HSE06 gaps were within 0.1 eV of VASP's. Its effect on the slabs is untested.", "warnings": ["Nothing tests how far the two crystals would react in time, or whether this interface could be grown. Other faces, endings or oxygen contents can give very different values."], "substrate": {"formula": "CdS", "space_group": "F-43m", "lattice_lengths_A": [5.862, 5.862, 5.862], "face": "(110)", "cells_in_the_ending": 1, "outer_planes_before_relaxing": "CdS, CdS at 2.1 Å", "on_the_relaxed_bare_face": "each element's outermost atom lies at a depth of 0.0 Å for S and 0.7 Å for Cd", "hse06_gap_eV": 2.11, "r2scan_rvv10_gap_without_spin_orbit_coupling_eV": 1.5, "spin_orbit_coupling_included": true, "bare_ionisation_energy_eV": 6.69, "bare_electron_affinity_eV": 4.58}, "film": {"formula": "BaAg2", "space_group": "Imma", "lattice_lengths_A": [4.95, 7.989, 8.359], "face": "(011)", "cells_in_the_ending": 1, "outer_planes_before_relaxing": "BaAg, Ag at 1.1 Å, Ag at 2.3 Å", "on_the_relaxed_bare_face": "each element's outermost atom lies at a depth of 0.0 Å for Ba and 0.4 Å for Ag", "note": "The lattice lengths are the unstrained crystal's, and the bare levels the strained film's.", "bare_work_function_eV": 2.3}, "fit": "5 cells of BaAg₂(011) on 6 of CdS(110), with [01-1] along [001], in 145.8 Å² and 192 atoms; the film is strained by +1.4% and +0.5% in the plane and −0.8% along its normal", "values": {"electron_barrier_eV": 0.35, "hole_barrier_eV": 1.76, "work_of_separation_J_per_m2": 1.1, "shortest_distance_across_A": 2.7, "interface_dipole_eV": -2.63}, "standard_errors": {}, "definitions": {"electron_barrier_eV": "The substrate's conduction edge less the Fermi level.", "hole_barrier_eV": "The Fermi level less the substrate's valence edge.", "work_of_separation_J_per_m2": "The energy to part the interface into two relaxed slabs, with the film still strained.", "shortest_distance_across_A": "The shortest distance between an atom of the substrate and one of the film.", "interface_dipole_eV": "How far joining raises the film's levels against the substrate's, from where a common vacuum level puts them."}, "search": ["the learned potential PET-MAD, with D3's dispersion, relaxed 32 placings, and has a work of separation of 1.08 J/m² for this one", "CdS ends, before relaxing and in one cell of its face, in CdS, CdS at 2.1 Å", "BaAg₂ ends, before relaxing and in one cell of its face, in BaAg, Ag at 1.1 Å, Ag at 2.3 Å"], "other_endings": [], "bonding": "shortest distance across 2.70 Å (Ag–Cd, the film's atom first); contacts within 1.17 times their covalent radii and 0.7 Å of both atoms' shortest: Ag–Cd 6.9 per nm² at 2.70–3.34 Å, Ba–S 5.5 per nm² at 2.90–3.37 Å, Ba–Cd 0.7 per nm² at 3.56 Å", "structure": {"cell_A": [[0.0, 11.724, 0.0], [-12.435, -5.862, 0.0], [0.0, 0.0, 46.08]], "symbols": "Cd S Cd S Cd S Cd S Cd S Cd S Cd S Cd S Cd S Cd S Cd S Cd S Cd S Cd S Cd S Cd S Cd S Cd S Cd S Cd S Cd S Cd S Cd S Cd S Cd S Cd S Cd S Cd S Cd S Cd S Cd S Cd S Cd S Cd S Cd S Cd S Cd S Cd S Cd S Cd S Cd S Cd S Cd S Cd S Cd S Cd S Cd S Cd S Cd S Cd S Cd S Cd S Cd S Cd S Cd S Cd S Cd S Cd S Cd S Cd S Cd S Cd S Cd S Cd S Cd S Cd S Ba Ag Ag Ag Ag Ba Ba Ag Ag Ag Ag Ba Ba Ag Ag Ag Ag Ba Ba Ag Ag Ag Ag Ba Ba Ag Ag Ag Ag Ba Ba Ag Ag Ag Ag Ba Ba Ag Ag Ag Ag Ba Ba Ag Ag Ag Ag Ba Ba Ag Ag Ag Ag Ba Ba Ag Ag Ag Ag Ba", "substrate_atoms": 132, "positions_from_the_learned_potential_A": [[-8.28, 0.44, 7.66], [-6.21, 1.59, 7.02], [-6.21, 2.96, 9.11], [-8.28, 4.42, 9.28], [-8.29, 0.05, 11.35], [-6.21, 1.51, 11.25], [-6.22, 2.93, 13.36], [-8.29, 4.4, 13.36], [-8.29, 0.0, 15.43], [-6.22, 1.47, 15.43], [-6.22, 2.93, 17.5], [-8.29, 4.4, 17.5], [-8.29, 0.0, 19.57], [-6.22, 1.47, 19.57], [-6.22, 2.93, 21.65], [-8.29, 4.4, 21.65], [-8.31, 0.06, 23.66], [-6.24, 1.52, 23.75], [-6.23, 2.82, 25.91], [-8.3, 4.31, 25.92], [-8.51, -0.17, 27.91], [-6.35, 1.37, 28.0], [-8.28, 6.3, 7.66], [-6.21, 7.45, 7.02], [-6.21, -2.9, 9.11], [-8.28, -1.44, 9.28], [-8.29, 5.91, 11.35], [-6.21, 7.37, 11.25], [-6.22, 8.79, 13.36], [-8.29, -1.47, 13.36], [-8.29, 5.86, 15.43], [-6.22, 7.33, 15.43], [-6.22, 8.79, 17.5], [-8.29, -1.47, 17.5], [-8.29, 5.86, 19.57], [-6.22, 7.33, 19.57], [-6.22, 8.79, 21.65], [-8.29, -1.47, 21.65], [-8.26, 5.76, 23.79], [-6.19, 7.21, 23.62], [-6.17, -2.8, 25.44], [-8.27, -1.41, 25.75], [-8.11, 5.89, 27.94], [-6.13, 7.33, 27.35], [-4.14, 0.44, 7.66], [-2.06, 1.59, 7.02], [-2.07, 2.96, 9.11], [-4.14, 4.42, 9.28], [-4.14, 0.05, 11.35], [-2.07, 1.51, 11.25], [-2.07, 2.93, 13.36], [-4.15, 4.4, 13.36], [-4.15, 0.0, 15.43], [-2.07, 1.47, 15.43], [-2.07, 2.93, 17.5], [-4.15, 4.4, 17.5], [-4.15, 0.0, 19.57], [-2.07, 1.47, 19.57], [-2.07, 2.93, 21.65], [-4.15, 4.4, 21.65], [-4.15, 0.13, 23.59], [-2.04, 1.51, 23.74], [-2.06, 2.84, 25.88], [-4.15, 4.28, 26.05], [-4.12, -0.37, 28.02], [-1.88, 1.41, 27.98], [-4.14, 6.3, 7.66], [-2.06, 7.45, 7.02], [-2.07, 8.83, 9.11], [-4.14, -1.44, 9.28], [-4.14, 5.91, 11.35], [-2.07, 7.37, 11.25], [-2.07, 8.79, 13.36], [-4.15, -1.47, 13.36], [-4.15, 5.86, 15.43], [-2.07, 7.33, 15.43], [-2.07, 8.79, 17.5], [-4.15, -1.47, 17.5], [-4.15, 5.86, 19.57], [-2.07, 7.33, 19.57], [-2.07, 8.79, 21.65], [-4.15, -1.47, 21.65], [-4.16, 5.69, 23.87], [-2.13, 7.21, 23.62], [-2.16, 8.88, 25.47], [-4.15, -1.32, 25.69], [-4.21, 5.9, 28.15], [-2.24, 7.31, 27.41], [-12.43, -5.42, 7.66], [-10.36, -4.27, 7.02], [-10.36, -2.9, 9.11], [-12.43, -1.44, 9.28], [-12.43, -5.81, 11.35], [-10.36, -4.35, 11.25], [-10.36, -2.93, 13.36], [0.0, 4.4, 13.36], [0.0, 0.0, 15.43], [-10.36, -4.4, 15.43], [-10.36, -2.93, 17.5], [0.0, 4.4, 17.5], [0.0, 0.0, 19.57], [-10.36, -4.4, 19.57], [-10.36, -2.93, 21.65], [0.0, 4.4, 21.65], [-12.42, -5.84, 23.69], [-10.31, -4.46, 23.66], [-10.29, -2.93, 25.63], [-12.42, -1.54, 25.88], [-12.2, 5.76, 27.84], [-10.17, -4.41, 27.65], [-12.43, 0.44, 7.66], [-10.36, 1.59, 7.02], [-10.36, 2.96, 9.11], [-12.43, 4.42, 9.28], [-12.43, 0.05, 11.35], [-10.36, 1.51, 11.25], [-10.36, 2.93, 13.36], [0.0, 10.26, 13.36], [0.0, 5.86, 15.43], [-10.36, 1.47, 15.43], [-10.36, 2.93, 17.5], [0.0, 10.26, 17.5], [0.0, 5.86, 19.57], [-10.36, 1.47, 19.57], [-10.36, 2.93, 21.65], [0.0, 10.26, 21.65], [-0.04, 5.79, 23.76], [-10.42, 1.43, 23.68], [-10.41, 2.9, 25.7], [-0.03, 10.25, 25.77], [-0.21, 5.88, 27.86], [-10.56, 1.45, 27.76], [-4.02, 6.75, 39.06], [-4.02, -1.44, 38.65], [-6.51, -2.55, 38.03], [-6.51, 6.61, 36.75], [-4.02, 5.55, 35.77], [-4.03, 9.04, 35.66], [-6.56, 6.47, 33.36], [-6.49, -1.71, 33.18], [-4.03, 8.69, 32.32], [-4.05, 6.21, 31.02], [-6.42, 5.24, 30.12], [-6.55, -2.91, 29.82], [-9.0, 6.75, 39.06], [-9.0, -1.44, 38.65], [-11.48, -2.55, 38.03], [-11.49, -5.12, 36.75], [-9.0, 5.55, 35.77], [-9.0, -2.69, 35.66], [-11.51, -5.19, 33.39], [-11.42, -1.68, 33.09], [-9.04, -3.02, 32.26], [-8.9, 6.22, 30.88], [-11.42, 5.11, 30.45], [-11.79, -3.03, 29.66], [-6.51, 0.88, 39.06], [-6.51, 4.42, 38.65], [-9.0, 3.31, 38.03], [-9.0, 0.75, 36.75], [-6.51, -0.32, 35.77], [-6.52, 3.18, 35.66], [-8.99, 0.7, 33.39], [-9.04, 4.17, 33.13], [-6.49, 3.08, 32.22], [-6.54, 0.41, 31.1], [-9.1, -0.84, 30.54], [-8.77, 2.8, 29.67], [-1.54, 0.88, 39.06], [-1.53, 4.42, 38.65], [-4.02, 3.31, 38.03], [-4.02, 0.75, 36.75], [-1.54, -0.32, 35.77], [-1.54, 3.18, 35.66], [-4.05, 0.75, 33.44], [-4.02, 4.2, 33.17], [-1.57, 3.06, 32.23], [-1.51, 0.42, 31.09], [-4.01, -0.84, 30.68], [-4.08, 2.69, 29.65], [-11.49, 0.88, 39.06], [-11.48, 4.42, 38.65], [-1.54, 9.17, 38.03], [-1.54, 6.61, 36.75], [-11.48, -0.32, 35.77], [-11.49, 3.18, 35.66], [-1.47, 6.48, 33.37], [-1.59, 10.02, 33.16], [-11.46, 2.93, 32.24], [-11.58, 0.41, 30.89], [-1.65, 5.23, 30.22], [-1.47, 8.8, 29.79]], "relaxed_positions_A": [[-8.28, 0.44, 7.66], [-6.21, 1.59, 7.02], [-6.21, 2.96, 9.11], [-8.28, 4.42, 9.28], [-8.29, 0.05, 11.35], [-6.21, 1.51, 11.25], [-6.22, 2.93, 13.36], [-8.29, 4.4, 13.36], [-8.29, 0.0, 15.43], [-6.22, 1.47, 15.43], [-6.22, 2.93, 17.5], [-8.29, 4.4, 17.5], [-8.29, 0.0, 19.57], [-6.22, 1.47, 19.57], [-6.22, 2.93, 21.65], [-8.29, 4.4, 21.65], [-8.3, 0.07, 23.66], [-6.24, 1.53, 23.75], [-6.23, 2.81, 25.94], [-8.3, 4.31, 25.94], [-8.52, -0.22, 27.92], [-6.35, 1.36, 28.04], [-8.28, 6.3, 7.66], [-6.21, 7.45, 7.02], [-6.21, -2.9, 9.11], [-8.28, -1.44, 9.28], [-8.29, 5.91, 11.35], [-6.21, 7.37, 11.25], [-6.22, 8.79, 13.36], [-8.29, -1.47, 13.36], [-8.29, 5.86, 15.43], [-6.22, 7.33, 15.43], [-6.22, 8.79, 17.5], [-8.29, -1.47, 17.5], [-8.29, 5.86, 19.57], [-6.22, 7.33, 19.57], [-6.22, 8.79, 21.65], [-8.29, -1.47, 21.65], [-8.26, 5.75, 23.82], [-6.19, 7.21, 23.61], [-6.18, -2.8, 25.44], [-8.28, -1.42, 25.72], [-8.09, 5.9, 27.98], [-6.12, 7.35, 27.35], [-4.14, 0.44, 7.66], [-2.06, 1.59, 7.02], [-2.07, 2.96, 9.11], [-4.14, 4.42, 9.28], [-4.14, 0.05, 11.35], [-2.07, 1.51, 11.25], [-2.07, 2.93, 13.36], [-4.15, 4.4, 13.36], [-4.15, 0.0, 15.43], [-2.07, 1.47, 15.43], [-2.07, 2.93, 17.5], [-4.15, 4.4, 17.5], [-4.15, 0.0, 19.57], [-2.07, 1.47, 19.57], [-2.07, 2.93, 21.65], [-4.15, 4.4, 21.65], [-4.14, 0.14, 23.6], [-2.04, 1.52, 23.74], [-2.06, 2.83, 25.91], [-4.15, 4.28, 26.08], [-4.08, -0.37, 28.01], [-1.86, 1.4, 28.01], [-4.14, 6.3, 7.66], [-2.06, 7.45, 7.02], [-2.07, 8.83, 9.11], [-4.14, -1.44, 9.28], [-4.14, 5.91, 11.35], [-2.07, 7.37, 11.25], [-2.07, 8.79, 13.36], [-4.15, -1.47, 13.36], [-4.15, 5.86, 15.43], [-2.07, 7.33, 15.43], [-2.07, 8.79, 17.5], [-4.15, -1.47, 17.5], [-4.15, 5.86, 19.57], [-2.07, 7.33, 19.57], [-2.07, 8.79, 21.65], [-4.15, -1.47, 21.65], [-4.16, 5.68, 23.9], [-2.12, 7.21, 23.61], [-2.15, 8.87, 25.48], [-4.15, -1.32, 25.67], [-4.21, 5.92, 28.22], [-2.24, 7.3, 27.41], [-12.43, -5.42, 7.66], [-10.36, -4.27, 7.02], [-10.36, -2.9, 9.11], [-12.43, -1.44, 9.28], [-12.43, -5.81, 11.35], [-10.36, -4.35, 11.25], [-10.36, -2.93, 13.36], [0.0, 4.4, 13.36], [0.0, 0.0, 15.43], [-10.36, -4.4, 15.43], [-10.36, -2.93, 17.5], [0.0, 4.4, 17.5], [0.0, 0.0, 19.57], [-10.36, -4.4, 19.57], [-10.36, -2.93, 21.65], [0.0, 4.4, 21.65], [-12.42, -5.83, 23.7], [-10.31, -4.46, 23.65], [-10.3, -2.93, 25.64], [-12.42, -1.54, 25.88], [-12.19, 5.69, 27.87], [-10.17, -4.43, 27.64], [-12.43, 0.44, 7.66], [-10.36, 1.59, 7.02], [-10.36, 2.96, 9.11], [-12.43, 4.42, 9.28], [-12.43, 0.05, 11.35], [-10.36, 1.51, 11.25], [-10.36, 2.93, 13.36], [0.0, 10.26, 13.36], [0.0, 5.86, 15.43], [-10.36, 1.47, 15.43], [-10.36, 2.93, 17.5], [0.0, 10.26, 17.5], [0.0, 5.86, 19.57], [-10.36, 1.47, 19.57], [-10.36, 2.93, 21.65], [0.0, 10.26, 21.65], [-0.03, 5.79, 23.78], [-10.42, 1.43, 23.67], [-10.41, 2.89, 25.72], [-0.03, 10.24, 25.74], [-0.23, 5.86, 27.92], [-10.57, 1.43, 27.76], [-4.03, 6.74, 39.09], [-4.03, -1.45, 38.68], [-6.52, -2.56, 38.06], [-6.52, 6.6, 36.78], [-4.03, 5.54, 35.8], [-4.04, 9.03, 35.69], [-6.58, 6.46, 33.37], [-6.5, -1.7, 33.18], [-4.03, 8.7, 32.35], [-4.04, 6.2, 31.09], [-6.42, 5.22, 30.15], [-6.54, -2.91, 29.83], [-9.01, 6.74, 39.09], [-9.0, -1.45, 38.68], [-11.49, -2.56, 38.06], [-11.49, -5.12, 36.78], [-9.01, 5.54, 35.8], [-9.01, -2.69, 35.69], [-11.53, -5.21, 33.39], [-11.44, -1.7, 33.13], [-9.05, -3.0, 32.26], [-8.93, 6.22, 30.91], [-11.42, 5.08, 30.46], [-11.74, -3.04, 29.68], [-6.52, 0.88, 39.09], [-6.52, 4.42, 38.68], [-9.0, 3.3, 38.06], [-9.01, 0.74, 36.78], [-6.52, -0.32, 35.8], [-6.52, 3.17, 35.69], [-9.0, 0.67, 33.41], [-9.05, 4.17, 33.15], [-6.5, 3.1, 32.22], [-6.54, 0.43, 31.11], [-9.1, -0.83, 30.53], [-8.79, 2.79, 29.68], [-1.55, 0.88, 39.09], [-1.54, 4.42, 38.68], [-4.03, 3.3, 38.06], [-4.03, 0.74, 36.78], [-1.55, -0.32, 35.8], [-1.55, 3.17, 35.69], [-4.04, 0.73, 33.46], [-4.03, 4.2, 33.21], [-1.59, 3.08, 32.23], [-1.53, 0.43, 31.08], [-4.02, -0.86, 30.67], [-4.07, 2.68, 29.67], [-11.49, 0.88, 39.09], [-11.49, 4.42, 38.68], [-1.54, 9.17, 38.06], [-1.55, 6.6, 36.78], [-11.49, -0.32, 35.8], [-11.5, 3.17, 35.69], [-1.45, 6.47, 33.37], [-1.58, 10.03, 33.17], [-11.45, 2.93, 32.24], [-11.56, 0.4, 30.9], [-1.65, 5.19, 30.24], [-1.49, 8.79, 29.8]], "largest_force_eV_per_A": 0.026}, "run_times": ["structure search with the learned potential PET-MAD and D3 (192 atoms): 288 s on 16 vCPUs (AMD EPYC).", "r²SCAN+rVV10 potentials and edges of a bulk crystal in our DFT code (2 atoms): 13 s on 16 vCPUs (Intel Xeon).", "HSE06 band edges of a bulk crystal in our DFT code (2 atoms): 7 s on 16 vCPUs (Intel Xeon).", "r²SCAN+rVV10 relaxation of a slab in our DFT code, 2 runs (132 to 192 atoms): 70 to 974 s each on 16 vCPUs (AMD EPYC, Intel Xeon).", "r²SCAN+rVV10 single point of a slab in our DFT code, 2 runs (132 to 192 atoms): 191 to 517 s each on 60 vCPUs (Intel Xeon).", "r²SCAN+rVV10 relaxation of a slab in our DFT code (60 atoms): 209 s on 16 vCPUs (Intel Xeon).", "r²SCAN+rVV10 single point of a slab in our DFT code (60 atoms): 564 s on 16 vCPUs (Intel Xeon)."]}